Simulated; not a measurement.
{"property": "binding of a point defect to a dislocation", "host": "W", "host_structure": "bcc", "dislocation": "1/2⟨111⟩ 71° mixed dislocation", "burgers_vector": "1/2⟨111⟩, 2.73 Å long", "line": "⟨111⟩", "glide_plane": "{110}", "defect": "Mg in place of W", "series": ["Substitutes for W, and its vacancy, at the 1/2⟨111⟩ 71° mixed dislocation in W, by defect", "Mg in place of W at the dislocations of W, by dislocation", "Substitutional Mg at the 1/2⟨111⟩ 71° mixed dislocation in bcc elements, by host"], "definition": "The defect's energy in the perfect crystal less that at its best place found at the core, each over the same cell without it, so that a positive value means attraction. The defect is defined by the atoms added and removed, and may take any shape.", "cell": "A periodic cell of 609 atoms, 8.2 Å long along the line, has two straight dislocations of opposite sign. Each lies 22 Å from the nearest other, and the cell was strained to cancel its mean normal stresses across the line, which leaves shear stresses of up to 0.9 GPa. One dislocation takes the defect.", "method": "Plane-wave PAW DFT in our DFT code, at 0 K, with no vibrations or spin–orbit coupling. Every run has a cutoff of 330 eV (the middle of its fade, and below the program's default for many elements), with our DFT code's larger frozen core for W, and Gaussian smearing of 0.25 eV. PBEsol relaxed the structures, at its own lattice. The values in r²SCAN and RPBE are single points on those, scaled to each one's own volume. Each supercell's energy follows our DFT code's search for lower electronic states, magnetic ones included. The reference is a perfect supercell of 216 atoms with the same length along the line. Forces are under 0.02 eV/Å, with the atoms over 11 Å across the line from the defect held, on a 1×1×2 k-mesh that is shifted by a quarter step. Half-shifted meshes of 2×2×8 and 3×3×8 in the two cells, run from the same moments with no new search, change PBEsol's binding by -0.03 eV, which is added to each method's value. They also decide between places within 0.08 eV.", "search": "At the core the learned potential PET-MAD made 31 relaxations, from unlike sites and from random leaps. DFT relaxed 5 structures: the lowest of those and some sites picked for their strain or bonding. The perfect crystal was searched likewise, with 1 in DFT.", "known_errors": "This kind of calculation narrowly missed its check against measurements. r²SCAN gave 9 of 13 bindings within a factor of 1.5 (median error 18%), while H in Al, N in Fe, O in Ta and Ag in Al were 36 to 70% too weak. Differences between like cases had 13 of 16 signs right, but a median error of 53%, where 50% was allowed. That covers only the hosts Al, Fe, Ni, Cu, Ag, Ta and W. In a test with embedded-atom potentials, this cell bound a vacancy 9% more strongly in W and 9% more strongly in Fe than a cell over twice as wide. In 5 DFT repeats, a line at least half as long again changed the binding by 0.015 eV (3%) on average. In 11 random cases, a search twice as wide and from another seed changed none by over 0.03 eV (3%). On nine bindings in Al, Cu, Mo and W, eight of them in smaller cells, r²SCAN in VASP differed by 0.012 eV (2%) on average, and by at most 0.035 eV (9%). On 27 in Al, Nb and Ta it differed by 0.029 eV (4%) on average, and most for Fe, whose moments differed too: by 0.12 eV (14%) in Ta, and by 0.23 eV in Nb, where our DFT code found no binding. In 58 tests of r²SCAN, PBEsol and RPBE on small cells, these settings gave forces within 0.5% of those at 600 eV with the default cores.", "binding_energy_eV": {"PBEsol": 0.61, "r²SCAN": 0.67, "RPBE": 0.62}, "agreement": "All find attraction. They span 0.06 eV, or 9% of their mean size.", "by_place": {"about": "PBEsol's binding at each unlike place that it relaxed, on the relaxations' mesh, plus the finer meshes' change of the best place's binding. So the other rows can be 0.1 eV off.", "columns": ["x from the core's middle (Å)", "y", "the clean site's volume (% over the crystal's)", "nearest atoms", "binding (eV)"], "rows": [[-1.4, 1.9, 13.0, "12 W at 2.74–3.41 Å", 0.61], [-1.1, -0.5, -3.1, "12 W at 2.51–3.11 Å", 0.16], [1.2, -0.5, -2.9, "12 W at 2.51–3.12 Å", 0.16], [-16.2, 0.2, -0.1, "14 W at 2.76–3.13 Å", 0.03, "between the dislocations"], [0.0, -2.7, -5.1, "14 W at 2.64–3.09 Å", -0.04]]}, "structures_in_PBEsol": {"about": "Of the main states. Atoms are given in Å from the guest, with z along the line, and at the core y normal to {110}. The crystal's nearest neighbours are 2.73 Å apart. A Löwdin charge depends on its basis, and suits only a comparison of the two places.", "clean_core": {"atoms_unlike_the_crystal's_by_common_neighbour_analysis_in_2.73_ang_of_line": {"other": 4}}, "at_the_core": {"ang_from_the_core's_middle": 2.4, "side": "away from the extra half-plane (stretched)", "clean_site's_Voronoi_volume_percent_over_the_crystal's": 13.0, "nearest_atoms": "12 W at 2.74–3.41 Å", "ang_off_its_site": 0.2, "host_atoms_that_moved_over_0.3_bonds": 0, "Lowdin_charge_e": 1.16, "moment_added_to_the_cell_muB": 0.0, "atoms": ["Mg 0.00 0.00 0.00", "W 0.22 -2.42 -1.26", "W 1.51 2.16 -0.80", "W -0.20 0.00 2.76", "W -1.40 2.22 0.95", "W 0.24 -2.39 1.48", "W -0.19 -0.06 -2.82", "W -1.35 2.16 -1.79", "W -2.98 0.09 -1.02", "W -2.13 -2.23 0.64", "W 1.44 2.09 1.95", "W 3.10 0.01 1.20", "W -2.95 0.10 1.71", "W 3.08 0.02 -1.54", "W 2.56 -2.37 -0.37", "W -2.14 -2.24 -2.09"]}, "in_the_perfect_crystal": {"nearest_atoms": "14 W at 2.77–3.13 Å", "ang_off_its_site": 0.0, "host_atoms_that_moved_over_0.3_bonds": 0, "Lowdin_charge_e": 1.2, "moment_added_to_the_cell_muB": 0.0, "atoms": ["Mg 0.00 0.00 0.00", "W -2.61 0.00 -0.92", "W 0.00 0.00 -2.77", "W 2.61 0.00 0.92", "W -1.31 -2.26 0.93", "W 0.00 0.00 2.77", "W 1.31 2.26 -0.93", "W 1.31 -2.26 -0.92", "W -1.30 2.26 0.92", "W -1.28 2.21 -1.81", "W 1.28 -2.21 1.81", "W -1.28 -2.21 -1.81", "W 1.28 2.21 1.81", "W 2.55 0.00 -1.81", "W -2.55 0.00 1.81"]}}, "run_times": ["PBEsol relaxation of the host alone in the dipole's cell, with a search for lower electronic states, in our DFT code (609 atoms): 134 s on one H200.", "a search of a defect's sites and shapes, with the learned potential PET-MAD, 2 runs (216 to 609 atoms): 44 to 126 s each on 16 vCPUs (AMD EPYC, Intel Xeon).", "PBEsol relaxation of the defect in the dipole's cell, with a search for lower electronic states, in our DFT code, 5 runs (609 atoms): 128 to 138 s each on one H100.", "PBEsol single point of the host alone in the dipole's cell, on a finer mesh, in our DFT code (609 atoms): 82 s on one H100.", "PBEsol single point of the defect in the dipole's cell, on a finer mesh, in our DFT code (609 atoms): 87 s on one H100.", "r²SCAN single point of the defect in the dipole's cell, with a search for lower electronic states, in our DFT code (609 atoms): 190 s on one H100.", "r²SCAN single point of the host alone in the dipole's cell, with a search for lower electronic states, in our DFT code (609 atoms): 190 s on one H200.", "RPBE single point of the defect in the dipole's cell, with a search for lower electronic states, in our DFT code (609 atoms): 114 s on one H100.", "RPBE single point of the host alone in the dipole's cell, with a search for lower electronic states, in our DFT code (609 atoms): 99 s on one H100.", "PBEsol relaxation of the host alone in the perfect supercell, with a search for lower electronic states, in our DFT code (216 atoms): 1,036 s on 8 vCPUs (AMD EPYC).", "PBEsol relaxation of the defect in the perfect supercell, with a search for lower electronic states, in our DFT code (216 atoms): 1,104 s on 8 vCPUs (Intel Xeon).", "PBEsol single point of the host alone in the perfect supercell, on a finer mesh, in our DFT code (216 atoms): 25 s on one H200.", "PBEsol single point of the defect in the perfect supercell, on a finer mesh, in our DFT code (216 atoms): 27 s on one H200.", "r²SCAN single point of the defect in the perfect supercell, with a search for lower electronic states, in our DFT code (216 atoms): 2,081 s on 8 vCPUs (AMD EPYC).", "r²SCAN single point of the host alone in the perfect supercell, with a search for lower electronic states, in our DFT code (216 atoms): 1,299 s on 8 vCPUs (AMD EPYC).", "RPBE single point of the defect in the perfect supercell, with a search for lower electronic states, in our DFT code (216 atoms): 1,215 s on 8 vCPUs (Intel Xeon).", "RPBE single point of the host alone in the perfect supercell, with a search for lower electronic states, in our DFT code (216 atoms): 767 s on 8 vCPUs (AMD EPYC)."]}